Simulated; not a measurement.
{"property": "nucleation of a metal on a surface: a small cluster, flat against heaped", "metal": "Sb", "atoms": 6, "substrate": "α-cristobalite SiO₂(101) with 4.9 single silanols per nm²", "series": ["Sb clusters on α-cristobalite SiO₂(101) with 4.9 single silanols per nm², by the number of atoms", "Clusters of 6 atoms on α-cristobalite SiO₂(101) with 4.9 single silanols per nm², by the metal", "Clusters of 6 Sb atoms, by the substrate"], "slab": "The slab was cut from the bulk crystal, with two sheets of tetrahedra. Its lowest layers are held at the bulk's places, and their cut bonds are capped with H. Its top was annealed with the learned potential PET-MAD-S 1.6, and r²SCAN+rVV10 then chose among several forms. Its cell has 112 atoms.", "method": "Plane-wave PAW DFT, with a dipole correction, a 2×2 k-mesh and 0.03 eV of Gaussian smearing, from which the energies are extrapolated to none. r²SCAN+rVV10 (cutoff 570 eV) chose the structures. PBEsol (510 eV) and rev-vdW-DF2 (510 eV) relaxed those again wherever they give a value, with no wider search. All are on r²SCAN+rVV10's lattice. HSE06+D3(BJ) (510 eV) gives single points on r²SCAN+rVV10's structures. In the DFT code each final energy had a search for lower electronic states with collinear spins, which doesn't try every magnetic order. There is no spin–orbit, zero-point or thermal term, and no vibrations were calculated. The free atom is in each method's lowest state, which needn't be the real atom's.", "search": "The learned potentials PET-MAD-S v1.6.0 and PET-OMat-S v1.0.0 (with D3) and a third one relaxed 530 random, grown and altered starts, and any that split or came within 4.3 Å of its periodic image was dropped. r²SCAN+rVV10 at 450 eV on a 1×1 k-mesh shifted off Γ began to relax 21 of their low structures, and went on with 8, of which 4 had the full settings. A potential also chose some of the relaxations' steps, but every structure here ends on DFT's own forces (at most 0.06 eV/Å, or 0.08 in the other relaxed methods).", "definitions": "A cluster is heaped if an atom sits on top of others, or stands over 1.2 Å above one and clearly further from the slab, so an upright one counts. Any other is called flat, and can be tilted, puckered or even three-dimensional. Either may be a saddle. One under which a bond of the slab has parted counts apart, as reacted. Reactions, alloying and defects weren't searched for. But for their difference, the energies are of the lower of flat and heaped, and a positive binding is a gain.", "known_errors": "This method missed our own marks against measurements. In r²SCAN+rVV10, dimers' binding on metals had a median error of 47% (0.09 eV; always guessing the measured median gives 34%), too strong in 6 of 14, with the right sign in 10 of 11 changes over 0.1 eV. Lone atoms' binding, nearly all on metals, had a median error of 26% (0.53 eV; always guessing the measured median gives 15%), too strong in 21 of 26, with the right sign in 48 of 62 changes over 0.1 eV. Whether the flat cluster of six is the lower gave the observed wetting in 50 of 59 pairs, and wrongly said 'wets' in 9 and 'does not wet' in 0, while guessing that metals alone are wetted gets 50. No nitride, silica or passivated face was among these. A search of twice the effort from another seed, on 25 random pairs of this sort, ended over 0.1 eV lower for 8 of 129 structures and as much higher for 1 (by at most 1.2 eV, or 11% of that one's binding against free atoms). It found 6 forms that the first hadn't, and missed 3. With a denser mesh (and a metal one layer thicker) or a wider sheet, the binding per atom of 12 clusters of four against free atoms moved by at most 0.09 eV (2%). Heaped less flat moved by at most 0.11 eV (10% of its mean size), but for one case whose new search missed the lowest heap, by 2.0 eV.", "note": "Its flat form's atoms differ in height by 1.8 Å, so that form isn't a level layer.", "energies_eV": {"heaped less flat, for the whole cluster (positive if flat is lower)": {"r²SCAN+rVV10": -1.96, "PBEsol": -2.0, "rev-vdW-DF2": -1.73, "HSE06+D3(BJ)": -2.06}, "binding per atom, against lone adatoms": {"r²SCAN+rVV10": 2.14, "PBEsol": 2.57, "rev-vdW-DF2": 2.28, "HSE06+D3(BJ)": 2.13}, "binding of the last atom, against a lone adatom": {"r²SCAN+rVV10": 2.53, "PBEsol": 3.13, "rev-vdW-DF2": 2.72}, "binding per atom, against free atoms": {"r²SCAN+rVV10": 2.33, "PBEsol": 2.61, "rev-vdW-DF2": 2.47, "HSE06+D3(BJ)": 2.43}, "binding against two clusters, of 4 and 2 atoms": {"r²SCAN+rVV10": 1.2, "PBEsol": 1.33, "rev-vdW-DF2": 1.03, "HSE06+D3(BJ)": 1.36}, "binding against two clusters, of 3 and 3 atoms": {"r²SCAN+rVV10": 2.56, "PBEsol": 3.02, "rev-vdW-DF2": 2.57}}, "agreement_on_the_sign": {"heaped less flat, for the whole cluster (positive if flat is lower)": "all 4 methods agree", "binding per atom, against lone adatoms": "all 4 methods agree"}, "structures_in_r²SCAN+rVV10": {"surface_cell_ang": [[12.86, 0.0], [-2.05, 12.69]], "flat": {"shape": "three-dimensional", "raised_atoms": 0, "distances_between_neighbours_ang": [2.67, 2.67, 2.7, 2.94, 2.95, 2.95, 2.95], "each_atom's_nearest_in_the_slab_ang": ["H 2.95", "H 2.97", "H 3.17, O 3.41, H 3.43", "O 3.54", "H 3.16, H 3.42", "O 3.46"], "heights_over_the_clean_slab's_highest_atom_but_H_ang": [1.57, 3.33, 2.36, 2.29, 2.48, 2.42], "largest_move_of_a_slab_atom_but_H_ang": 0.38, "bader_charge_e": 0.15, "atoms'_Hirshfeld_moments_muB": [-0.1, 0.0, -0.4, 0.4, -0.4, 0.5], "moment_of_the_cell_muB": 0.0, "highest_filled_and_lowest_empty_level_on_the_mesh_from_the_vacuum_eV": [-5.3, -3.93], "binding_within_the_cluster_lifted_off_and_frozen_eV": 11.2, "binding_of_that_frozen_cluster_to_the_slab_eV": 0.82, "distance_to_its_periodic_image_ang": 7.0, "atoms_from_its_middle_ang": ["Sb -0.69 -0.81 -0.84", "Sb 0.63 0.74 0.92", "Sb 3.01 -0.69 -0.05", "Sb 1.38 -2.79 -0.12", "Sb -1.30 2.79 0.07", "Sb -3.03 0.76 0.01"], "nearest_slab_atoms_ang": ["H 1.00 1.32 -1.97", "H -1.45 4.83 -2.34", "H 4.25 1.40 -2.09", "O 5.01 -1.52 -2.69"]}, "heaped": {"shape": "three-dimensional", "raised_atoms": 2, "distances_between_neighbours_ang": [2.85, 2.85, 2.85, 2.86, 2.87, 2.87, 2.88, 2.89, 2.89], "each_atom's_nearest_in_the_slab_ang": ["H 3.27", "O 3.24", "H 5.72", "H 2.99, H 3.23", "H 4.73", "H 3.04, O 3.43"], "heights_over_the_clean_slab's_highest_atom_but_H_ang": [1.81, 2.48, 4.56, 2.47, 4.59, 1.88], "largest_move_of_a_slab_atom_but_H_ang": 0.4, "bader_charge_e": 0.1, "atoms'_Hirshfeld_moments_muB": [0.0, 0.0, 0.0, 0.0, 0.0, 0.0], "moment_of_the_cell_muB": 0.0, "highest_filled_and_lowest_empty_level_on_the_mesh_from_the_vacuum_eV": [-5.38, -3.55], "binding_within_the_cluster_lifted_off_and_frozen_eV": 13.28, "binding_of_that_frozen_cluster_to_the_slab_eV": 0.69, "distance_to_its_periodic_image_ang": 9.2, "atoms_from_its_middle_ang": ["Sb -0.47 -1.79 -1.16", "Sb 2.05 -0.65 -0.49", "Sb 0.27 -1.47 1.60", "Sb 0.82 1.95 -0.50", "Sb -0.92 1.17 1.62", "Sb -1.74 0.80 -1.08"], "nearest_slab_atoms_ang": ["H 1.72 3.86 -2.61", "H -1.23 3.42 -2.52", "O 2.60 0.90 -3.28", "H -2.99 -2.98 -2.86", "O -3.31 -2.08 -2.98", "H 3.51 1.09 -3.01", "O -1.66 -0.38 -4.30"]}}, "states_in_HSE06+D3(BJ)": {"flat": {"moment_of_the_cell_muB": 0.0, "highest_filled_and_lowest_empty_level_on_the_mesh_from_the_vacuum_eV": [-5.44, -3.75]}, "heaped": {"moment_of_the_cell_muB": 0.0, "highest_filled_and_lowest_empty_level_on_the_mesh_from_the_vacuum_eV": [-5.59, -3.33]}, "clean slab": {"band_edges_from_the_vacuum_on_a_2x2_mesh_through_Gamma_eV": [-9.17, -1.4]}, "D3's_part_of_heaped_less_flat_which_can_jump_with_coordination_eV": 0.16}, "lone_adatom": {"binding_against_the_free_atom_eV": {"r²SCAN+rVV10": 0.19, "PBEsol": 0.04, "rev-vdW-DF2": 0.19, "HSE06+D3(BJ)": 0.3}, "in_r²SCAN+rVV10": {"each_atom's_nearest_in_the_slab_ang": ["H 3.45"], "heights_over_the_clean_slab's_highest_atom_but_H_ang": [1.59], "largest_move_of_a_slab_atom_but_H_ang": 0.09, "bader_charge_e": 0.05, "atoms'_Hirshfeld_moments_muB": [2.8], "moment_of_the_cell_muB": 3.0, "highest_filled_and_lowest_empty_level_on_the_mesh_from_the_vacuum_eV": [-5.66, -3.09]}}, "free_atom's_unpaired_electrons": {"r²SCAN+rVV10": 3.0, "PBEsol": 3.0, "rev-vdW-DF2": 3.0, "HSE06+D3(BJ)": 3.0}, "clean_slab_in_r²SCAN+rVV10": {"band_edges_from_the_vacuum_on_a_2x2_mesh_through_Gamma_eV": [-8.31, -1.59]}, "other_runs": "Those of the lone adatom, the clean slab and the other references are in this pair's record of two atoms, and each smaller cluster's in its own.", "run_times": ["relaxations with a learned potential, and not DFT, 5 runs (118 atoms): 1 to 52 s each on one shared H100.", "search for a cluster's structures on the learned potential PET-MAD-S v1.6.0 (118 atoms): 1,563 s on 8 vCPUs (AMD EPYC).", "search for a cluster's structures on the learned potential PET-OMat-S v1.0.0 (118 atoms): 1,087 s on 8 vCPUs (AMD EPYC).", "r²SCAN+rVV10 points of a first look at a cluster, in the DFT code, 12 runs (118 atoms): 94 to 1,138 s each on 8 vCPUs (AMD EPYC, AMD EPYC 9755, Intel Xeon).", "r²SCAN+rVV10 points of a first look at a cluster (first steps chosen on PET-OMat-S v1.0.0, corrected to them), in the DFT code, 5 runs (118 atoms): 198 to 1,307 s each on 8 vCPUs (AMD EPYC, Intel Xeon).", "r²SCAN+rVV10 points of a first look at a cluster (first steps chosen on PET-MAD-S v1.6.0, corrected to them), in the DFT code, 4 runs (118 atoms): 109 to 340 s each on 8 vCPUs (AMD EPYC, Intel Xeon).", "r²SCAN+rVV10 points that relax a cluster, in the DFT code, 8 runs (118 atoms): 62 to 304 s each on 8 vCPUs (AMD EPYC, AMD EPYC 9755, Intel Xeon).", "r²SCAN+rVV10 points that relax a cluster, with the search for lower states, in the DFT code, 4 runs (118 atoms): 344 to 985 s each on 16 vCPUs (AMD EPYC, Intel Xeon).", "PBEsol points that relax a cluster, with the search for lower states, in the DFT code, 2 runs (118 atoms): 168 to 177 s each on 16 vCPUs (AMD EPYC, Intel Xeon).", "rev-vdW-DF2 points that relax a cluster, with the search for lower states, in the DFT code, 2 runs (118 atoms): 134 to 277 s each on 16 vCPUs (AMD EPYC, Intel Xeon).", "HSE06+D3(BJ) single point of a cluster on its slab, with the search for lower states, in the DFT code, 2 runs (118 atoms): 942 to 2,445 s each on 32 vCPUs (Intel Xeon).", "r²SCAN+rVV10 single points of a cluster lifted off its slab, with the search for lower states, in the DFT code, 2 runs (6 atoms): 119 to 630 s each on 8 vCPUs (AMD EPYC 9755)."]}